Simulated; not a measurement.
{"material": "F-43m NbFeSb(110) on C2/c LiTa₃O₈(110)", "family": "junctions of semiconductors and insulators", "design": {"substrate": "LiTa3O8", "film": "NbFeSb", "fit": 1}, "method": "One abrupt interface between two stoichiometric slabs in vacuum, at 0 K, with the film strained to the substrate. Each crystal was relaxed beforehand in r²SCAN+rVV10 in VASP. The learned potential PET-MAD ranked its faces and endings, and with D3 chose the arrangement, and but for a ferromagnet set the film's thinning and inner displacements and each slab's far face, which DFT holds as they are. r²SCAN+rVV10 in our DFT code (PAW, 480 eV, dipole correction) relaxed up to 6 Å on each side of the interface, and the same atoms of each slab alone, for up to three pairs of endings. The values are those of the pair with the highest work of separation less what its two cuts cost in the potential. Band edges are those of the unstrained bulk crystals in HSE06, plus any spin–orbit shift from r²SCAN in VASP, lined up by the atoms' potentials in each slab's middle, and followed to the interface along any field there.", "check_against_measurements": {"summary": "The valence offsets were compared with published measurements on 103 pairs, whatever face was measured, and the conduction offsets on 40, many of them derived from measured gaps. They were 0.91 and 0.93 eV off (root mean square). Half of the valence offsets were within 0.38 eV, but 19 missed by over 1 eV, and the worst by 3.9 eV. Sorted afterwards, those with a face that is said to be made neutral by a partly filled plane, or with a warning of a field, did no better than predicting no change, and those with a gap of over 6 eV were about 1.2 eV off. The work and the dipole are unchecked. About a fifth of the library was added after this comparison: most of its magnets, ordered alloys and semimetals, every crystal of over 24 atoms, and those with Pr, Nd or a noble gas.", "properties": {"valence offset": {"bar": "missed, with a mean error in a change of 0.92 eV, against a bar of 0.35 and 1.76 for predicting no change", "least_change_taken_as_resolved": "0.95 eV"}, "conduction offset": {"bar": "missed, with a mean error in a change of 0.70 eV, against a bar of 0.35 and 1.42 for predicting no change", "least_change_taken_as_resolved": "0.95 eV"}}}, "known_limit": "An outer plane is only partly filled on LiTa₃O₈(110) (which keeps O of a plane of O₂). Such a face's bare levels may be far from a real surface's, and so may the line-up where the crystals hardly bond. The comparison with measurements didn't count these among its partly filled polar planes. Where a line on other endings gives only their values, their warnings weren't printed. Such an ending may have a field, charge in its bands, next to no gap or rearranged atoms, as about half of those in a test of junctions did. Our DFT code often warns that a k-mesh, which is shifted off Γ, lacks the crystal's symmetry. For 107 bulk crystals with that warning, the HSE06 gaps were within 0.1 eV of VASP's. Its effect on the slabs is untested.", "warnings": ["Nothing tests whether the two crystals would react, or whether this interface could be grown. Other faces, endings or oxygen contents can give very different values."], "caution": "Some of these results are doubtful; see the notes after them.", "substrate": {"formula": "LiTa3O8", "space_group": "C2/c", "lattice_lengths_A": [9.385, 11.5, 5.027], "face": "(110)", "cells_in_the_ending": 1, "outer_planes_before_relaxing": "O, O at 1.3 Å, LiTaO at 1.8 Å, O at 2.1 Å", "hse06_gap_eV": 4.91, "spin_orbit_coupling_included": true, "bare_ionisation_energy_eV": 9.98, "bare_electron_affinity_eV": 5.07}, "film": {"formula": "NbFeSb", "space_group": "F-43m", "lattice_lengths_A": [5.91, 5.91, 5.91], "face": "(110)", "cells_in_the_ending": 1, "outer_planes_before_relaxing": "NbFeSb, NbFeSb at 2.1 Å", "hse06_gap_eV": 1.26, "spin_orbit_coupling_included": true, "bare_ionisation_energy_eV": 4.7, "bare_electron_affinity_eV": 3.45}, "fit": "3 cells of NbFeSb(110) on 2 of LiTa₃O₈(110), with [1-1-2] along [1-10], in 74.6 Å² and 243 atoms; the film is strained by +2.6% and −1.8% in the plane and −0.1% along its normal", "values": {"valence_offset_eV": 3.92, "conduction_offset_eV": 0.27, "work_of_separation_J_per_m2": 0.87, "shortest_distance_across_A": 1.86, "interface_dipole_eV": -1.35, "alignment": "staggered (type II), with the lower conduction edge in LiTa₃O₈ and the higher valence edge in NbFeSb"}, "standard_errors": {}, "definitions": {"valence_offset_eV": "The film's valence edge less the substrate's.", "conduction_offset_eV": "The film's conduction edge less the substrate's.", "work_of_separation_J_per_m2": "The energy to part the interface into two relaxed slabs, with the film still strained.", "shortest_distance_across_A": "The shortest distance between an atom of the substrate and one of the film.", "interface_dipole_eV": "How far joining raises the film's levels against the substrate's, from where a common vacuum level puts them."}, "search": ["the learned potential PET-MAD, with D3's dispersion, relaxed 32 placings of 2 pairs of endings, and has a work of separation of 1.05 J/m² for this one", "LiTa₃O₈ ends, before relaxing and in one cell of its face, in O, O at 1.3 Å, LiTaO at 1.8 Å, O at 2.1 Å", "NbFeSb ends, before relaxing and in one cell of its face, in NbFeSb, NbFeSb at 2.1 Å"], "other_endings": ["in the same DFT with LiTa₃O₈ ending in Li, O at 0.6 Å, O at 1.8 Å, TaO at 2.4 Å, which ranks 0.22 J/m² behind: valence offset +4.05 eV, conduction offset +0.40 eV, dipole +1.12 eV and work of separation 0.64 J/m²"], "bonding": "shortest distance across 1.86 Å (Fe–O, the film's atom first); contacts within 1.17 times their covalent radii and 0.7 Å of both atoms' shortest: Fe–O 2.7 per nm² at 1.86–1.97 Å, Nb–O 2.7 per nm² at 2.05–2.21 Å, Sb–Li 1.3 per nm² at 3.12 Å", "structure": {"cell_A": [[-0.063, 7.421, 0.0], [-10.054, 0.0, 0.0], [0.0, 0.0, 60.48]], "symbols": "O O Ta Li O O O O Ta Ta O O O O Ta Ta O O O O Li Ta O O O O Ta Li O O O O Ta Ta O O O O Ta Ta O O O O Li Ta O O O O Ta Li O O O O Ta Ta O O O O Ta Ta O O O O Li Ta O O O O Ta Li O O O O Ta Ta O O O O Ta Ta O O O O Li Ta O O O O Ta Li O O O O Ta Ta O O O O Ta Ta O O O O Li Ta O O O O Ta Li O O O O Ta Ta O O O O Ta Ta O O O O Li Ta O O Nb Fe Sb Nb Fe Sb Nb Fe Sb Nb Fe Sb Nb Fe Sb Nb Fe Sb Nb Fe Sb Nb Fe Sb Nb Fe Sb Nb Fe Sb Nb Fe Sb Nb Fe Sb Nb Fe Sb Nb Fe Sb Nb Fe Sb Nb Fe Sb Nb Fe Sb Nb Fe Sb Nb Fe Sb Nb Fe Sb Nb Fe Sb Nb Fe Sb Nb Fe Sb Nb Fe Sb Nb Fe Sb Nb Fe Sb Nb Fe Sb Nb Fe Sb Nb Fe Sb Nb Fe Sb Nb Fe Sb Nb Fe Sb Nb Fe Sb", "substrate_atoms": 144, "positions_from_the_learned_potential_A": [[-3.47, 0.21, 7.45], [-0.64, 1.63, 8.79], [-4.04, 0.64, 9.01], [-4.16, 4.19, 9.69], [-3.21, 2.46, 9.44], [-5.08, 6.38, 9.53], [-2.41, 0.1, 10.22], [-1.02, 4.07, 10.23], [-1.56, 2.24, 10.33], [-1.48, 5.95, 10.68], [-4.97, 1.33, 11.31], [-3.21, 5.09, 11.25], [-2.41, 2.25, 12.13], [-0.64, 6.09, 12.33], [-3.98, 1.49, 12.93], [-3.97, 5.08, 13.05], [-4.74, 3.4, 13.12], [-3.15, 7.15, 13.15], [-0.56, 0.89, 13.93], [-2.39, 4.85, 14.0], [-1.45, 3.03, 14.26], [-1.49, 6.64, 14.29], [-4.9, 5.74, 14.73], [-3.2, 1.99, 14.82], [-2.21, 6.89, 16.0], [-0.51, 3.14, 16.1], [-3.91, 2.25, 16.53], [-3.96, 5.86, 16.57], [-3.02, 4.03, 16.82], [-4.79, 0.57, 16.89], [-2.25, 1.71, 17.63], [-0.68, 5.51, 17.69], [-1.4, 3.79, 17.79], [-1.45, 7.39, 17.81], [-4.76, 2.82, 18.53], [-3.07, 6.61, 18.59], [-2.27, 3.77, 19.5], [-0.52, 0.14, 19.56], [-3.9, 2.99, 20.28], [-3.94, 6.59, 20.31], [-4.66, 4.86, 20.4], [-3.03, 1.24, 20.46], [-0.49, 2.38, 21.2], [-2.32, 6.34, 21.27], [-1.38, 4.52, 21.53], [-1.37, 0.71, 21.56], [-4.84, 7.23, 22.0], [-3.13, 3.48, 22.09], [-2.08, 0.96, 23.27], [-0.44, 4.63, 23.37], [-3.85, 3.74, 23.8], [-3.9, 7.35, 23.84], [-2.96, 5.52, 24.09], [-4.72, 2.06, 24.16], [-2.21, 3.21, 24.96], [-0.63, 6.97, 25.02], [-1.37, 5.26, 25.02], [-1.31, 1.45, 25.05], [-4.72, 4.26, 25.78], [-2.89, 0.68, 26.01], [-2.19, 5.22, 26.85], [-0.35, 1.64, 26.77], [-3.9, 4.42, 27.43], [-3.74, 0.69, 27.7], [-4.37, 6.29, 27.9], [-2.95, 2.79, 27.89], [-0.21, 4.0, 28.4], [-2.1, 0.48, 28.66], [-1.16, 6.09, 28.33], [-1.13, 2.27, 28.76], [-4.72, 1.18, 29.54], [-1.36, 2.88, 30.42], [-8.5, 0.21, 7.45], [-5.67, 1.63, 8.79], [-9.07, 0.64, 9.01], [-9.19, 4.19, 9.69], [-8.23, 2.46, 9.44], [-10.1, 6.38, 9.53], [-7.43, 0.1, 10.22], [-6.04, 4.07, 10.23], [-6.59, 2.24, 10.33], [-6.51, 5.95, 10.68], [-10.0, 1.33, 11.31], [-8.24, 5.09, 11.25], [-7.43, 2.25, 12.13], [-5.67, 6.09, 12.33], [-9.01, 1.49, 12.93], [-9.0, 5.08, 13.05], [-9.76, 3.4, 13.12], [-8.18, 7.15, 13.15], [-5.58, 0.89, 13.93], [-7.41, 4.85, 14.0], [-6.47, 3.03, 14.26], [-6.52, 6.64, 14.29], [-9.93, 5.74, 14.73], [-8.22, 1.99, 14.82], [-7.24, 6.89, 16.0], [-5.53, 3.14, 16.1], [-8.94, 2.25, 16.53], [-8.99, 5.86, 16.57], [-8.05, 4.03, 16.82], [-9.81, 0.57, 16.89], [-7.27, 1.71, 17.63], [-5.71, 5.51, 17.69], [-6.43, 3.79, 17.79], [-6.47, 7.39, 17.81], [-9.79, 2.82, 18.53], [-8.1, 6.61, 18.59], [-7.3, 3.77, 19.5], [-5.55, 0.14, 19.56], [-8.92, 2.99, 20.28], [-8.97, 6.59, 20.31], [-9.69, 4.86, 20.4], [-8.06, 1.24, 20.46], [-5.52, 2.38, 21.2], [-7.35, 6.34, 21.27], [-6.41, 4.52, 21.53], [-6.39, 0.71, 21.56], [-9.86, 7.23, 22.0], [-8.16, 3.48, 22.09], [-7.11, 0.96, 23.27], [-5.47, 4.63, 23.37], [-8.88, 3.74, 23.8], [-8.92, 7.35, 23.84], [-7.98, 5.52, 24.09], [-9.75, 2.06, 24.16], [-7.22, 3.23, 24.97], [-5.6, 7.0, 25.0], [-6.37, 5.31, 25.0], [-6.33, 1.46, 25.07], [-9.73, 4.26, 25.72], [-7.92, 0.67, 25.83], [-7.1, 5.31, 26.86], [-5.39, 1.62, 26.92], [-8.78, 4.39, 27.3], [-8.74, 0.64, 27.58], [-9.39, 6.28, 27.73], [-7.85, 2.78, 27.76], [-5.35, 3.88, 28.62], [-7.11, 0.4, 28.52], [-6.21, 6.1, 28.59], [-6.28, 2.18, 28.96], [-9.6, 1.3, 29.15], [-7.15, 2.46, 30.58], [-1.64, 5.87, 52.74], [-0.73, 3.42, 52.68], [-3.33, 3.39, 53.03], [-1.58, 2.2, 50.84], [-4.11, 2.15, 50.78], [-10.0, 4.69, 50.71], [-1.62, 5.91, 48.65], [-0.75, 3.42, 48.64], [-3.29, 3.44, 48.71], [-1.58, 2.21, 46.59], [-4.08, 2.2, 46.59], [-3.31, 7.17, 46.59], [-1.61, 5.92, 44.51], [-0.74, 3.44, 44.51], [-3.28, 3.45, 44.51], [-1.58, 2.21, 42.42], [-4.08, 2.2, 42.42], [-10.0, 4.69, 42.42], [-1.61, 5.92, 40.33], [-0.74, 3.44, 40.33], [-3.28, 3.45, 40.33], [-1.58, 2.21, 38.25], [-4.08, 2.2, 38.25], [-10.0, 4.69, 38.25], [-1.63, 5.92, 36.18], [-0.74, 3.42, 36.19], [-3.28, 3.45, 36.14], [-1.57, 2.22, 34.02], [-4.08, 2.2, 34.09], [-9.98, 4.68, 34.13], [-1.66, 5.86, 32.17], [-0.75, 3.42, 32.07], [-3.5, 3.48, 31.95], [-8.32, 3.4, 52.74], [-7.41, 0.95, 52.68], [-10.01, 0.91, 53.03], [-8.32, 7.15, 50.84], [-0.8, 7.1, 50.78], [-6.62, 2.22, 50.71], [-8.3, 3.44, 48.65], [-7.43, 0.95, 48.64], [-9.97, 0.97, 48.71], [-8.32, 7.16, 46.59], [-0.77, 7.15, 46.59], [-10.0, 4.69, 46.59], [-8.29, 3.45, 44.51], [-7.42, 0.96, 44.51], [-9.96, 0.98, 44.51], [-8.32, 7.16, 42.42], [-0.77, 7.15, 42.42], [-6.62, 2.22, 42.42], [-8.29, 3.45, 40.33], [-7.42, 0.96, 40.33], [-9.96, 0.98, 40.33], [-8.32, 7.16, 38.25], [-0.77, 7.15, 38.25], [-6.62, 2.22, 38.25], [-8.28, 3.42, 36.16], [-7.42, 0.96, 36.17], [-9.96, 0.97, 36.14], [-8.27, 7.13, 34.05], [-0.81, 7.08, 34.1], [-6.57, 2.2, 34.07], [-8.36, 3.38, 32.1], [-7.32, 0.97, 32.05], [-9.93, 0.77, 31.94], [-4.95, 0.93, 52.74], [-4.1, 5.9, 52.68], [-6.7, 5.86, 53.03], [-4.95, 4.67, 50.84], [-7.49, 4.62, 50.78], [-3.32, 7.16, 50.71], [-4.93, 0.96, 48.65], [-4.12, 5.9, 48.64], [-6.66, 5.92, 48.71], [-4.95, 4.68, 46.59], [-7.46, 4.67, 46.59], [-6.62, 2.22, 46.59], [-4.92, 0.97, 44.51], [-4.12, 5.91, 44.51], [-6.65, 5.93, 44.51], [-4.95, 4.68, 42.42], [-7.46, 4.67, 42.42], [-3.31, 7.17, 42.42], [-4.92, 0.97, 40.33], [-4.12, 5.91, 40.33], [-6.65, 5.93, 40.33], [-4.95, 4.68, 38.25], [-7.46, 4.67, 38.25], [-3.31, 7.17, 38.25], [-4.93, 0.98, 36.18], [-4.12, 5.92, 36.19], [-6.67, 5.92, 36.16], [-4.99, 4.74, 34.07], [-7.47, 4.64, 34.06], [-3.34, 7.23, 34.11], [-4.89, 0.82, 31.78], [-4.12, 5.97, 32.13], [-6.73, 5.85, 31.78]], "relaxed_positions_A": [[-3.47, 0.21, 7.45], [-0.64, 1.63, 8.79], [-4.04, 0.64, 9.01], [-4.16, 4.19, 9.69], [-3.21, 2.46, 9.44], [-5.08, 6.38, 9.53], [-2.41, 0.1, 10.22], [-1.02, 4.07, 10.23], [-1.56, 2.24, 10.33], [-1.48, 5.95, 10.68], [-4.97, 1.33, 11.31], [-3.21, 5.09, 11.25], [-2.41, 2.25, 12.13], [-0.64, 6.09, 12.33], [-3.98, 1.49, 12.93], [-3.97, 5.08, 13.05], [-4.74, 3.4, 13.12], [-3.15, 7.15, 13.15], [-0.56, 0.89, 13.93], [-2.39, 4.85, 14.0], [-1.45, 3.03, 14.26], [-1.49, 6.64, 14.29], [-4.9, 5.74, 14.73], [-3.2, 1.99, 14.82], [-2.21, 6.89, 16.0], [-0.51, 3.14, 16.1], [-3.91, 2.25, 16.53], [-3.96, 5.86, 16.57], [-3.02, 4.03, 16.82], [-4.79, 0.57, 16.89], [-2.25, 1.71, 17.63], [-0.68, 5.51, 17.69], [-1.4, 3.79, 17.79], [-1.45, 7.39, 17.81], [-4.76, 2.82, 18.53], [-3.07, 6.61, 18.59], [-2.27, 3.77, 19.5], [-0.52, 0.14, 19.56], [-3.9, 2.99, 20.28], [-3.94, 6.59, 20.31], [-4.66, 4.86, 20.4], [-3.03, 1.24, 20.46], [-0.49, 2.38, 21.2], [-2.32, 6.34, 21.27], [-1.38, 4.52, 21.53], [-1.37, 0.71, 21.56], [-4.84, 7.23, 22.0], [-3.13, 3.48, 22.09], [-2.08, 0.96, 23.27], [-0.44, 4.63, 23.37], [-3.85, 3.74, 23.8], [-3.9, 7.35, 23.84], [-2.96, 5.52, 24.09], [-4.72, 2.06, 24.16], [-2.2, 3.2, 24.92], [-0.63, 6.97, 25.0], [-1.38, 5.26, 25.07], [-1.32, 1.43, 25.09], [-4.71, 4.29, 25.8], [-2.91, 0.7, 25.99], [-2.2, 5.22, 26.83], [-0.37, 1.64, 26.77], [-3.97, 4.41, 27.51], [-3.76, 0.69, 27.72], [-4.42, 6.3, 27.9], [-2.97, 2.79, 27.85], [-0.28, 3.98, 28.36], [-2.13, 0.45, 28.64], [-1.19, 6.03, 28.39], [-1.18, 2.28, 28.77], [-4.66, 1.28, 29.48], [-1.38, 2.96, 30.4], [-8.5, 0.21, 7.45], [-5.67, 1.63, 8.79], [-9.07, 0.64, 9.01], [-9.19, 4.19, 9.69], [-8.23, 2.46, 9.44], [-10.1, 6.38, 9.53], [-7.43, 0.1, 10.22], [-6.04, 4.07, 10.23], [-6.59, 2.24, 10.33], [-6.51, 5.95, 10.68], [-10.0, 1.33, 11.31], [-8.24, 5.09, 11.25], [-7.43, 2.25, 12.13], [-5.67, 6.09, 12.33], [-9.01, 1.49, 12.93], [-9.0, 5.08, 13.05], [-9.76, 3.4, 13.12], [-8.18, 7.15, 13.15], [-5.58, 0.89, 13.93], [-7.41, 4.85, 14.0], [-6.47, 3.03, 14.26], [-6.52, 6.64, 14.29], [-9.93, 5.74, 14.73], [-8.22, 1.99, 14.82], [-7.24, 6.89, 16.0], [-5.53, 3.14, 16.1], [-8.94, 2.25, 16.53], [-8.99, 5.86, 16.57], [-8.05, 4.03, 16.82], [-9.81, 0.57, 16.89], [-7.27, 1.71, 17.63], [-5.71, 5.51, 17.69], [-6.43, 3.79, 17.79], [-6.47, 7.39, 17.81], [-9.79, 2.82, 18.53], [-8.1, 6.61, 18.59], [-7.3, 3.77, 19.5], [-5.55, 0.14, 19.56], [-8.92, 2.99, 20.28], [-8.97, 6.59, 20.31], [-9.69, 4.86, 20.4], [-8.06, 1.24, 20.46], [-5.52, 2.38, 21.2], [-7.35, 6.34, 21.27], [-6.41, 4.52, 21.53], [-6.39, 0.71, 21.56], [-9.86, 7.23, 22.0], [-8.16, 3.48, 22.09], [-7.11, 0.96, 23.27], [-5.47, 4.63, 23.37], [-8.88, 3.74, 23.8], [-8.92, 7.35, 23.84], [-7.98, 5.52, 24.09], [-9.75, 2.06, 24.16], [-7.21, 3.23, 24.95], [-5.61, 7.0, 24.98], [-6.38, 5.31, 25.03], [-6.32, 1.46, 25.14], [-9.71, 4.28, 25.74], [-7.93, 0.68, 25.84], [-7.11, 5.31, 26.84], [-5.42, 1.61, 26.89], [-8.8, 4.39, 27.36], [-8.77, 0.63, 27.59], [-9.43, 6.29, 27.72], [-7.88, 2.77, 27.77], [-5.4, 3.85, 28.61], [-7.14, 0.39, 28.54], [-6.24, 6.06, 28.65], [-6.37, 2.14, 29.08], [-9.63, 1.32, 29.16], [-7.36, 2.85, 30.49], [-1.66, 6.15, 52.66], [-0.74, 3.7, 52.59], [-3.34, 3.66, 52.95], [-1.59, 2.47, 50.76], [-4.13, 2.42, 50.7], [-10.01, 4.97, 50.63], [-1.64, 6.18, 48.57], [-0.76, 3.7, 48.56], [-3.3, 3.72, 48.63], [-1.59, 2.48, 46.51], [-4.1, 2.47, 46.51], [-3.33, 7.44, 46.51], [-1.63, 6.2, 44.43], [-0.76, 3.71, 44.43], [-3.3, 3.73, 44.43], [-1.59, 2.48, 42.34], [-4.1, 2.47, 42.34], [-10.01, 4.97, 42.34], [-1.63, 6.2, 40.25], [-0.76, 3.71, 40.25], [-3.3, 3.73, 40.25], [-1.59, 2.48, 38.16], [-4.1, 2.47, 38.16], [-10.01, 4.97, 38.17], [-1.64, 6.2, 36.11], [-0.75, 3.71, 36.09], [-3.29, 3.74, 36.07], [-1.58, 2.51, 33.96], [-4.06, 2.5, 33.99], [-10.0, 4.98, 34.07], [-1.64, 6.23, 32.08], [-0.74, 3.7, 31.98], [-3.44, 3.81, 31.89], [-8.34, 3.68, 52.66], [-7.42, 1.22, 52.59], [-10.02, 1.19, 52.95], [-8.34, 7.42, 50.76], [-0.82, 7.37, 50.7], [-6.64, 2.49, 50.63], [-8.32, 3.71, 48.57], [-7.44, 1.23, 48.56], [-9.98, 1.24, 48.63], [-8.34, 7.43, 46.51], [-0.79, 7.42, 46.51], [-10.01, 4.97, 46.51], [-8.31, 3.72, 44.43], [-7.44, 1.24, 44.43], [-9.98, 1.26, 44.43], [-8.34, 7.43, 42.34], [-0.79, 7.42, 42.34], [-6.64, 2.49, 42.34], [-8.31, 3.72, 40.25], [-7.44, 1.24, 40.25], [-9.98, 1.26, 40.25], [-8.34, 7.43, 38.16], [-0.79, 7.42, 38.16], [-6.64, 2.49, 38.17], [-8.29, 3.71, 36.07], [-7.42, 1.25, 36.04], [-9.97, 1.25, 36.07], [-8.25, 7.44, 33.97], [-0.8, 7.37, 34.02], [-6.57, 2.5, 33.95], [-8.38, 3.79, 32.0], [-7.19, 1.37, 31.79], [-9.89, 1.11, 31.95], [-4.97, 1.2, 52.66], [-4.12, 6.17, 52.59], [-6.71, 6.14, 52.95], [-4.96, 4.95, 50.76], [-7.5, 4.9, 50.7], [-3.33, 7.44, 50.63], [-4.94, 1.24, 48.57], [-4.13, 6.17, 48.56], [-6.68, 6.19, 48.63], [-4.97, 4.96, 46.51], [-7.47, 4.95, 46.51], [-6.64, 2.49, 46.51], [-4.94, 1.25, 44.43], [-4.13, 6.18, 44.43], [-6.67, 6.2, 44.43], [-4.97, 4.96, 42.34], [-7.47, 4.95, 42.34], [-3.33, 7.44, 42.34], [-4.94, 1.25, 40.25], [-4.13, 6.18, 40.25], [-6.67, 6.2, 40.25], [-4.97, 4.96, 38.16], [-7.47, 4.95, 38.16], [-3.33, 7.44, 38.17], [-4.93, 1.28, 36.08], [-4.13, 6.2, 36.09], [-6.67, 6.21, 36.09], [-4.98, 5.03, 33.99], [-7.48, 4.97, 33.95], [-3.34, 7.51, 34.04], [-4.81, 1.14, 31.68], [-4.1, 6.29, 32.02], [-6.72, 6.21, 31.72]], "largest_force_eV_per_A": 0.075}, "notes_on_the_results": {"warnings": ["The slab of NbFeSb carries a field, by which its levels are put 0.19 eV lower at the interface than in its middle. The values are less sure for that.", "Alone, the slab of NbFeSb has states deep in its gap, as a face that isn't fully reconstructed does. Its bare levels, the dipole and the work may therefore be far from a real surface's."]}, "run_times": ["structure search with the learned potential PET-MAD and D3 (243 atoms): 605 s on 16 vCPUs (AMD EPYC).", "r²SCAN+rVV10 potentials and edges of a bulk crystal in our DFT code, 2 runs (3 to 24 atoms): 3 to 10 s each on 16 vCPUs (AMD EPYC).", "HSE06 band edges of a bulk crystal in our DFT code (24 atoms): 12 s on 60 vCPUs (AMD EPYC).", "HSE06 band edges of a bulk crystal in our DFT code (3 atoms): 11 s on 16 vCPUs (AMD EPYC).", "r²SCAN+rVV10 relaxation of a slab in our DFT code, 5 runs (99 to 243 atoms): 79 to 2,123 s each on 16 vCPUs (AMD EPYC).", "r²SCAN+rVV10 single point of a slab in our DFT code, 5 runs (99 to 243 atoms): 75 to 524 s each on 16 vCPUs (AMD EPYC)."]}